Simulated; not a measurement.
{"material": "R-3 Ba₂BiSbO₆(10-11) on P-3m1 MgAl₂C₂(0001)", "family": "junctions of semiconductors and insulators", "design": {"substrate": "MgAl2C2", "film": "Ba2BiSbO6", "fit": 1}, "method": "One abrupt interface between two stoichiometric slabs in vacuum, at 0 K, with the film strained to the substrate. Indices are on the axes of each space group's standard setting. Each crystal was relaxed beforehand in r²SCAN+rVV10 in VASP. The learned potential PET-MAD ranked its faces and endings, and with D3 chose the arrangement, and but for magnetic metals and some other magnets set the film's thinning and inner displacements and each slab's far face, which DFT holds as they are. r²SCAN+rVV10 in our DFT code (PAW, 480 eV, dipole correction) relaxed up to 6 Å on each side of the interface, and the same atoms of each slab alone, for up to three pairs of endings. The values are those of the pair with the highest work of separation less the cost of its two cuts, which is the potential's less what the bare slabs gain in DFT. Band edges are those of the unstrained bulk crystals in HSE06, plus any spin–orbit shift from r²SCAN in VASP, lined up by the atoms' potentials in each slab's middle, and followed to the interface along any field there.", "check_against_measurements": {"summary": "The valence offsets were compared with published measurements on 103 pairs, whatever face was measured, and the conduction offsets on 40, many of them derived from measured gaps. They were 0.91 and 0.93 eV off (root mean square). Half of the valence offsets were within 0.38 eV, but 19 missed by over 1 eV, and the worst by 3.9 eV. Sorted afterwards, those with a face that is said to be made neutral by a partly filled plane, or with a warning of a field, did no better than predicting no change, and those with a gap of over 6 eV were about 1.2 eV off. The work and the dipole are unchecked. About a fifth of the library was added after this comparison: most of its magnets, ordered alloys and semimetals, every crystal of over 24 atoms, and those with Pr, Nd or a noble gas.", "properties": {"valence offset": {"bar": "missed, with a mean error in a change of 0.92 eV, against a bar of 0.35 and 1.76 for predicting no change", "least_change_taken_as_resolved": "0.95 eV"}, "conduction offset": {"bar": "missed, with a mean error in a change of 0.70 eV, against a bar of 0.35 and 1.42 for predicting no change", "least_change_taken_as_resolved": "0.95 eV"}}}, "warnings": ["Nothing tests how far the two crystals would react in time, or whether this interface could be grown. Other faces, endings or oxygen contents can give very different values."], "caution": "Some of these results are doubtful; see the notes after them.", "substrate": {"formula": "MgAl2C2", "space_group": "P-3m1", "lattice_lengths_A": [3.366, 3.366, 5.76], "face": "(0001)", "cells_in_the_ending": 1, "outer_planes_before_relaxing": "Al, C at 0.5 Å, Mg at 2.0 Å", "on_the_relaxed_bare_face": "each element's outermost atom lies at a depth of 0.0 Å for Al, 0.4 Å for C and 2.0 Å for Mg", "hse06_gap_eV": 2.53, "r2scan_rvv10_gap_without_spin_orbit_coupling_eV": 2.13, "spin_orbit_coupling_included": false, "bare_ionisation_energy_eV": 4.26, "bare_electron_affinity_eV": 1.74}, "film": {"formula": "Ba2BiSbO6", "space_group": "R-3", "lattice_lengths_A": [6.066, 6.066, 14.669], "face": "(10-11)", "cells_in_the_ending": 2, "outer_planes_before_relaxing": "Bi, Ba₂O₄ at 1.2 Å, O₂ at 1.6 Å, Sb₂ at 2.5 Å", "on_the_relaxed_bare_face": "each element's outermost atom lies at a depth of 0.0 Å for Bi, 0.6 Å for O, 1.0 Å for Ba and 2.2 Å for Sb", "note": "The lattice lengths are the unstrained crystal's, and the bare levels the strained film's.", "hse06_gap_eV": 2.7, "r2scan_rvv10_gap_without_spin_orbit_coupling_eV": 2.34, "spin_orbit_coupling_included": true, "bare_ionisation_energy_eV": 3.8, "bare_electron_affinity_eV": 1.1}, "fit": "2 cells of Ba₂BiSbO₆(10-11) on 6 of MgAl₂C₂(0001), with [1-10-1] along [1-100], in 58.9 Å² and 200 atoms; the film is strained by −2.8% and −3.9% in the plane and +3.5% along its normal", "values": {"valence_offset_eV": -1.32, "conduction_offset_eV": -1.14, "work_of_separation_J_per_m2": 0.75, "shortest_distance_across_A": 1.9, "interface_dipole_eV": -1.78, "alignment": "staggered (type II), with the lower conduction edge in Ba₂BiSbO₆ and the higher valence edge in MgAl₂C₂"}, "standard_errors": {}, "definitions": {"valence_offset_eV": "The film's valence edge less the substrate's.", "conduction_offset_eV": "The film's conduction edge less the substrate's.", "work_of_separation_J_per_m2": "The energy to part the interface into two relaxed slabs, with the film still strained.", "shortest_distance_across_A": "The shortest distance between an atom of the substrate and one of the film.", "interface_dipole_eV": "How far joining raises the film's levels against the substrate's, from where a common vacuum level puts them."}, "search": ["the learned potential PET-MAD, with D3's dispersion, relaxed 32 placings, and has a work of separation of 0.81 J/m² for this one", "MgAl₂C₂ ends, before relaxing and in one cell of its face, in Al, C at 0.5 Å, Mg at 2.0 Å", "Ba₂BiSbO₆(10-11) is made neutral by a partly filled outer plane, and ends, before relaxing and in 2 cells of its face, in Bi, Ba₂O₄ at 1.2 Å, O₂ at 1.6 Å, Sb₂ at 2.5 Å"], "other_endings": [], "bonding": "shortest distance across 1.90 Å (O–Al, the film's atom first); contacts within 1.17 times their covalent radii and 0.7 Å of both atoms' shortest: O–Al 3.4 per nm² at 1.90–1.91 Å, Bi–Al 1.7 per nm² at 2.65 Å, Ba–Al 5.1 per nm² at 3.18–3.45 Å, Ba–C 1.7 per nm² at 3.31 Å", "structure": {"cell_A": [[0.0, 5.83, 0.0], [-10.099, 0.0, 0.0], [0.0, 0.0, 57.6]], "symbols": "Al C Mg C Al Al C Mg C Al Al C Mg C Al Al C Mg C Al Al C Mg C Al Al C Mg C Al Al C Mg C Al Al C Mg C Al Al C Mg C Al Al C Mg C Al Al C Mg C Al Al C Mg C Al Al C Mg C Al Al C Mg C Al Al C Mg C Al Al C Mg C Al Al C Mg C Al Al C Mg C Al Al C Mg C Al Al C Mg C Al Al C Mg C Al Al C Mg C Al Al C Mg C Al Al C Mg C Al Bi O O Ba Ba O O O O Sb Sb O O O O Ba Ba O O Bi Bi O O Ba Ba O O O O Sb Sb O O O O Ba Ba O O Bi Bi O O Ba Ba O O O O Sb Sb O O O O Ba Ba O O Bi Bi O O Ba Ba O O O O Sb Sb O O O O Ba Ba O O Bi", "substrate_atoms": 120, "positions_from_the_learned_potential_A": [[-5.05, 0.98, 7.21], [-6.73, 1.95, 7.64], [-6.73, 0.0, 9.23], [-5.05, 0.97, 10.78], [-6.73, 1.94, 11.25], [-5.05, 0.97, 12.98], [-6.73, 1.94, 13.44], [-6.73, 5.83, 15.0], [-5.05, 0.97, 16.55], [-6.73, 1.94, 17.01], [-5.05, 0.97, 18.74], [-6.73, 1.94, 19.2], [-6.73, 5.83, 20.76], [-5.05, 0.97, 22.31], [-6.73, 1.94, 22.77], [-5.05, 0.99, 24.5], [-6.73, 1.93, 24.95], [-6.63, 5.79, 26.51], [-5.02, 0.97, 28.2], [-6.74, 1.92, 28.38], [-6.73, 3.89, 7.21], [-8.42, 4.86, 7.64], [-8.41, 2.92, 9.23], [-6.73, 3.89, 10.78], [-8.42, 4.86, 11.25], [-6.73, 3.89, 12.98], [-8.42, 4.86, 13.44], [-8.42, 2.92, 15.0], [-6.73, 3.89, 16.55], [-8.42, 4.86, 17.01], [-6.73, 3.89, 18.74], [-8.42, 4.86, 19.2], [-8.42, 2.92, 20.76], [-6.73, 3.89, 22.31], [-8.42, 4.86, 22.77], [-6.74, 3.87, 24.52], [-8.41, 4.85, 24.95], [-8.5, 2.79, 26.51], [-6.73, 3.88, 28.02], [-8.49, 4.86, 28.2], [-1.68, 0.98, 7.21], [-3.37, 1.95, 7.64], [-3.37, 0.0, 9.23], [-1.68, 0.97, 10.78], [-3.37, 1.94, 11.25], [-1.68, 0.97, 12.98], [-3.37, 1.94, 13.44], [-3.37, 5.83, 15.0], [-1.68, 0.97, 16.55], [-3.37, 1.94, 17.01], [-1.68, 0.97, 18.74], [-3.37, 1.94, 19.2], [-3.37, 5.83, 20.76], [-1.68, 0.97, 22.31], [-3.37, 1.94, 22.77], [-1.7, 0.98, 24.49], [-3.37, 1.94, 24.96], [-3.44, 5.8, 26.53], [-1.62, 0.97, 28.15], [-3.3, 1.94, 28.49], [-3.37, 3.89, 7.21], [-5.05, 4.86, 7.64], [-5.05, 2.92, 9.23], [-3.37, 3.89, 10.78], [-5.05, 4.86, 11.25], [-3.37, 3.89, 12.98], [-5.05, 4.86, 13.44], [-5.05, 2.92, 15.0], [-3.37, 3.89, 16.55], [-5.05, 4.86, 17.01], [-3.37, 3.89, 18.74], [-5.05, 4.86, 19.2], [-5.05, 2.92, 20.76], [-3.37, 3.89, 22.31], [-5.05, 4.86, 22.77], [-3.35, 3.88, 24.53], [-5.05, 4.86, 24.97], [-5.0, 3.0, 26.56], [-3.37, 3.88, 28.05], [-4.98, 4.83, 28.79], [-8.42, 0.98, 7.21], [-0.0, 1.95, 7.64], [-10.1, 0.0, 9.23], [-8.41, 0.97, 10.78], [-0.0, 1.94, 11.25], [-8.42, 0.97, 12.98], [0.0, 1.94, 13.44], [0.0, 0.0, 15.0], [-8.42, 0.97, 16.55], [0.0, 1.94, 17.01], [-8.42, 0.97, 18.74], [0.0, 1.94, 19.2], [0.0, 0.0, 20.76], [-8.42, 0.97, 22.31], [0.0, 1.94, 22.77], [-8.4, 0.95, 24.5], [-0.0, 1.94, 24.96], [-0.07, 0.19, 26.52], [-8.41, 0.97, 27.98], [-10.01, 1.89, 28.96], [-0.0, 3.89, 7.21], [-1.68, 4.86, 7.64], [-1.68, 2.92, 9.23], [-10.1, 3.89, 10.78], [-1.68, 4.86, 11.25], [-10.1, 3.89, 12.98], [-1.68, 4.86, 13.44], [-1.68, 2.92, 15.0], [-10.1, 3.89, 16.55], [-1.68, 4.86, 17.01], [-10.1, 3.89, 18.74], [-1.68, 4.86, 19.2], [-1.68, 2.92, 20.76], [-10.1, 3.89, 22.31], [-1.68, 4.86, 22.77], [-0.0, 3.91, 24.52], [-1.68, 4.88, 24.96], [-1.58, 2.84, 26.6], [-0.04, 3.83, 28.17], [-1.72, 4.86, 28.38], [-5.65, 1.86, 50.39], [-7.6, 1.87, 49.79], [-2.76, 4.72, 49.67], [-7.82, 4.78, 49.41], [-2.01, 1.91, 49.43], [-9.94, 3.28, 49.02], [-5.26, 0.32, 49.07], [-9.94, 0.46, 49.03], [-5.22, 3.33, 49.01], [-8.98, 1.87, 48.11], [-3.96, 4.78, 48.21], [-7.88, 3.24, 47.2], [-2.97, 0.43, 47.3], [-7.89, 0.5, 47.18], [-2.94, 3.37, 47.21], [-0.6, 4.79, 46.98], [-5.56, 1.85, 46.76], [-0.18, 1.87, 46.59], [-5.21, 4.79, 46.67], [-7.29, 4.75, 45.6], [-2.22, 1.85, 45.6], [-9.27, 4.73, 44.46], [-4.22, 1.82, 44.46], [-8.99, 1.84, 44.26], [-3.94, 4.76, 44.26], [-1.58, 0.22, 44.09], [-6.63, 3.14, 44.09], [-1.47, 3.27, 43.94], [-6.52, 0.36, 43.94], [-0.54, 4.75, 43.01], [-5.59, 1.84, 43.01], [-9.71, 0.4, 42.09], [-4.66, 3.32, 42.09], [-9.59, 3.45, 41.93], [-4.55, 0.54, 41.93], [-2.19, 1.83, 41.76], [-7.24, 4.74, 41.76], [-1.9, 4.77, 41.57], [-6.95, 1.85, 41.57], [-8.95, 1.82, 40.45], [-3.9, 4.73, 40.45], [-0.84, 1.78, 39.34], [-5.89, 4.7, 39.34], [-0.55, 4.72, 39.14], [-5.6, 1.81, 39.14], [-3.25, 3.1, 38.97], [-8.3, 0.19, 38.97], [-3.13, 0.32, 38.82], [-8.18, 3.24, 38.82], [-2.2, 1.8, 37.89], [-7.25, 4.72, 37.89], [-1.27, 3.28, 36.97], [-6.32, 0.37, 36.97], [-1.16, 0.5, 36.81], [-6.21, 3.42, 36.81], [-3.85, 4.71, 36.65], [-8.9, 1.79, 36.65], [-3.57, 1.82, 36.45], [-8.62, 4.74, 36.45], [-0.51, 4.72, 35.34], [-5.6, 1.8, 35.33], [-2.54, 4.69, 34.36], [-7.73, 1.82, 34.34], [-2.17, 1.78, 33.96], [-7.26, 4.71, 34.19], [-4.94, 0.21, 33.72], [-9.96, 3.2, 33.42], [-4.96, 3.34, 33.7], [-9.97, 0.39, 33.42], [-3.8, 4.69, 32.85], [-8.83, 1.79, 32.63], [-2.91, 0.26, 31.88], [-7.46, 3.14, 31.99], [-2.91, 3.28, 31.88], [-7.48, 0.45, 32.03], [-5.08, 1.76, 31.46], [-0.76, 4.68, 31.43], [-5.33, 4.73, 30.63], [-9.81, 1.84, 30.81], [-7.45, 4.7, 30.6]], "relaxed_positions_A": [[-5.05, 0.98, 7.21], [-6.73, 1.95, 7.64], [-6.73, 0.0, 9.23], [-5.05, 0.97, 10.78], [-6.73, 1.94, 11.25], [-5.05, 0.97, 12.98], [-6.73, 1.94, 13.44], [-6.73, 5.83, 15.0], [-5.05, 0.97, 16.55], [-6.73, 1.94, 17.01], [-5.05, 0.97, 18.74], [-6.73, 1.94, 19.2], [-6.73, 5.83, 20.76], [-5.05, 0.97, 22.31], [-6.73, 1.94, 22.77], [-5.05, 0.99, 24.49], [-6.73, 1.93, 24.96], [-6.6, 5.81, 26.52], [-5.01, 0.97, 28.21], [-6.74, 1.92, 28.4], [-6.73, 3.89, 7.21], [-8.42, 4.86, 7.64], [-8.41, 2.92, 9.23], [-6.73, 3.89, 10.78], [-8.42, 4.86, 11.25], [-6.73, 3.89, 12.98], [-8.42, 4.86, 13.44], [-8.42, 2.92, 15.0], [-6.73, 3.89, 16.55], [-8.42, 4.86, 17.01], [-6.73, 3.89, 18.74], [-8.42, 4.86, 19.2], [-8.42, 2.92, 20.76], [-6.73, 3.89, 22.31], [-8.42, 4.86, 22.77], [-6.74, 3.87, 24.53], [-8.41, 4.85, 24.98], [-8.51, 2.76, 26.51], [-6.72, 3.89, 28.11], [-8.51, 4.86, 28.14], [-1.68, 0.98, 7.21], [-3.37, 1.95, 7.64], [-3.37, 0.0, 9.23], [-1.68, 0.97, 10.78], [-3.37, 1.94, 11.25], [-1.68, 0.97, 12.98], [-3.37, 1.94, 13.44], [-3.37, 5.83, 15.0], [-1.68, 0.97, 16.55], [-3.37, 1.94, 17.01], [-1.68, 0.97, 18.74], [-3.37, 1.94, 19.2], [-3.37, 5.83, 20.76], [-1.68, 0.97, 22.31], [-3.37, 1.94, 22.77], [-1.71, 0.98, 24.48], [-3.37, 1.95, 24.96], [-3.44, 5.81, 26.53], [-1.62, 0.97, 28.14], [-3.29, 1.94, 28.51], [-3.37, 3.89, 7.21], [-5.05, 4.86, 7.64], [-5.05, 2.92, 9.23], [-3.37, 3.89, 10.78], [-5.05, 4.86, 11.25], [-3.37, 3.89, 12.98], [-5.05, 4.86, 13.44], [-5.05, 2.92, 15.0], [-3.37, 3.89, 16.55], [-5.05, 4.86, 17.01], [-3.37, 3.89, 18.74], [-5.05, 4.86, 19.2], [-5.05, 2.92, 20.76], [-3.37, 3.89, 22.31], [-5.05, 4.86, 22.77], [-3.35, 3.89, 24.52], [-5.05, 4.86, 24.98], [-4.98, 3.0, 26.58], [-3.37, 3.87, 28.06], [-4.95, 4.84, 28.82], [-8.42, 0.98, 7.21], [-0.0, 1.95, 7.64], [-10.1, 0.0, 9.23], [-8.41, 0.97, 10.78], [-0.0, 1.94, 11.25], [-8.42, 0.97, 12.98], [0.0, 1.94, 13.44], [0.0, 0.0, 15.0], [-8.42, 0.97, 16.55], [0.0, 1.94, 17.01], [-8.42, 0.97, 18.74], [0.0, 1.94, 19.2], [0.0, 0.0, 20.76], [-8.42, 0.97, 22.31], [0.0, 1.94, 22.77], [-8.4, 0.95, 24.5], [-0.0, 1.94, 24.96], [-0.11, 0.2, 26.5], [-8.41, 0.97, 27.99], [-10.01, 1.89, 28.95], [-0.0, 3.89, 7.21], [-1.68, 4.86, 7.64], [-1.68, 2.92, 9.23], [-10.1, 3.89, 10.78], [-1.68, 4.86, 11.25], [-10.1, 3.89, 12.98], [-1.68, 4.86, 13.44], [-1.68, 2.92, 15.0], [-10.1, 3.89, 16.55], [-1.68, 4.86, 17.01], [-10.1, 3.89, 18.74], [-1.68, 4.86, 19.2], [-1.68, 2.92, 20.76], [-10.1, 3.89, 22.31], [-1.68, 4.86, 22.77], [-0.0, 3.91, 24.52], [-1.68, 4.88, 24.96], [-1.59, 2.85, 26.6], [-0.04, 3.82, 28.18], [-1.71, 4.86, 28.39], [-5.66, 1.85, 50.33], [-7.62, 1.86, 49.73], [-2.78, 4.72, 49.62], [-7.83, 4.78, 49.35], [-2.02, 1.91, 49.37], [-9.95, 3.28, 48.97], [-5.28, 0.32, 49.01], [-9.96, 0.46, 48.97], [-5.24, 3.32, 48.96], [-9.0, 1.86, 48.06], [-3.98, 4.77, 48.15], [-7.9, 3.24, 47.14], [-2.99, 0.42, 47.25], [-7.91, 0.5, 47.12], [-2.96, 3.37, 47.15], [-0.62, 4.79, 46.92], [-5.57, 1.84, 46.7], [-0.19, 1.87, 46.54], [-5.23, 4.78, 46.61], [-7.3, 4.75, 45.54], [-2.24, 1.84, 45.55], [-9.29, 4.73, 44.4], [-4.24, 1.81, 44.4], [-9.0, 1.84, 44.21], [-3.95, 4.75, 44.21], [-1.6, 0.22, 44.03], [-6.65, 3.13, 44.03], [-1.48, 3.27, 43.88], [-6.53, 0.35, 43.88], [-0.56, 4.75, 42.96], [-5.61, 1.83, 42.96], [-9.72, 0.4, 42.03], [-4.67, 3.31, 42.03], [-9.61, 3.45, 41.88], [-4.56, 0.53, 41.88], [-2.21, 1.82, 41.71], [-7.26, 4.74, 41.71], [-1.92, 4.77, 41.51], [-6.97, 1.85, 41.51], [-8.96, 1.81, 40.4], [-3.91, 4.73, 40.4], [-0.85, 1.78, 39.28], [-5.9, 4.7, 39.28], [-0.57, 4.72, 39.09], [-5.62, 1.8, 39.09], [-3.26, 3.1, 38.91], [-8.31, 0.18, 38.91], [-3.15, 0.32, 38.76], [-8.2, 3.23, 38.76], [-2.22, 1.8, 37.84], [-7.27, 4.71, 37.84], [-1.29, 3.28, 36.91], [-6.34, 0.36, 36.91], [-1.18, 0.5, 36.76], [-6.23, 3.42, 36.76], [-3.87, 4.7, 36.59], [-8.92, 1.79, 36.59], [-3.58, 1.82, 36.39], [-8.63, 4.73, 36.39], [-0.52, 4.72, 35.25], [-5.61, 1.8, 35.25], [-2.53, 4.7, 34.31], [-7.71, 1.82, 34.33], [-2.19, 1.79, 33.91], [-7.27, 4.71, 34.14], [-4.94, 0.21, 33.71], [-9.94, 3.19, 33.44], [-4.94, 3.35, 33.71], [-9.96, 0.39, 33.46], [-3.83, 4.69, 32.8], [-8.81, 1.79, 32.61], [-2.92, 0.27, 31.86], [-7.45, 3.13, 32.0], [-2.93, 3.28, 31.87], [-7.48, 0.45, 32.01], [-5.12, 1.75, 31.43], [-0.76, 4.69, 31.41], [-5.32, 4.75, 30.7], [-9.83, 1.85, 30.85], [-7.45, 4.66, 30.55]], "largest_force_eV_per_A": 0.02}, "notes_on_the_results": {"known_limit": "Ba₂BiSbO₆'s gap here, which adds spin–orbit shifts from r²SCAN in VASP to HSE06's edges at a set of k-points, is probably wider than HSE06's own. ", "warnings": ["In the slab of Ba₂BiSbO₆, the elements' potentials have shifted from the bulk's by amounts that differ by 0.26 eV, and their mean places its edges.", "Ba₂BiSbO₆'s bare levels, and so the dipole, are those of its partly filled plane, and may be far from a real surface's. So may the line-up, where the crystals hardly bond."]}, "run_times": ["structure search with the learned potential PET-MAD and D3 (200 atoms): 669 s on 16 vCPUs (AMD EPYC).", "r²SCAN+rVV10 potentials and edges of a bulk crystal in our DFT code, 2 runs (5 to 10 atoms): 4 to 5 s each on 16 vCPUs (AMD EPYC).", "HSE06 band edges of a bulk crystal in our DFT code, 2 runs (5 to 10 atoms): 6 to 11 s each on 16 vCPUs (AMD EPYC, Intel Xeon).", "r²SCAN+rVV10 relaxation of a slab in our DFT code, 3 runs (80 to 200 atoms): 81 to 859 s each on 16 vCPUs (AMD EPYC).", "r²SCAN+rVV10 single point of a slab in our DFT code, 3 runs (80 to 200 atoms): 32 to 145 s each on 16 vCPUs (AMD EPYC)."]}